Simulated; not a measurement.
{"reaction": "SiCl(CH3)3 + Cl → SiCl(CH2)(CH3)2 + HCl", "what": "Abstraction in the gas: Cl takes H from C.", "about": "One reaction of two uncharged molecules in the gas. The first is a precursor for atomic layer or chemical vapour deposition, a fragment of one or the product of its earlier exchanges, and the other a co-reactant, etchant, by-product or radical that it may meet. Such reactions run where doses overlap, and are only analogues of those on a surface. The reaction was listed by rule, so the same pair may react faster in another way, and its molecules may never have been made. Each is taken as a monomer, though some, such as BH3 and many of Al's, dimerise. Formulas show which atoms are joined, and no multiple bonds.", "method": {"program": "PySCF 2.15.1, in Gaussian basis sets with density fitting. Elements beyond Kr have scalar-relativistic core potentials, and lighter ones no relativity.", "search": "The learned potential OrbMol-v2 searched each molecule's shapes, conformers and spins. It sought the path from random guesses with the bonds half made, and by drawing the free molecules together, and followed each saddle down on both sides. Isomers of one complex are taken to interconvert freely.", "structures": "The lowest few forms of each molecule and the lowest path's saddles were relaxed in ωB97X-D3(BJ), in def2-TZVP with def2-SVP on C and H. So were that path's intermediates, and the reactants' complex and the deepest one where the potential binds them by over 34 kJ/mol, in one whole spin. That functional also gave the harmonic vibrations (by finite differences), the dipoles, the Mayer bond orders and the Hirshfeld charges, whose free atoms are spherical, spin-restricted Hartree–Fock ones.", "energies": "Single points on those structures in def2-TZVPD, with no counterpoise correction. ωB97M-V is the main method, and each molecule has the spin that is lowest in it. Open shells are unrestricted, and so is a singlet saddle, pair's complex or molecule with a partly filled d shell, where ωB97X-D3(BJ) finds that lower. Those states were tested for stability only in that functional, from which the others start. The d⁰ molecules of Cr, Ru and Os were tested too, unless a doubt says otherwise, but are taken as open shells only where all four functionals prefer that by 8 kJ/mol or more, since exact exchange favours it. Other singlet molecules are restricted and untested. r²SCAN has no exact exchange, and usually puts barriers too low. Spin–orbit coupling is left out, but for the levels of free O, OH and halogen atoms, which are from separate first-order PBE0 runs in our DFT code.", "CCSD(T)": "On restricted Hartree–Fock orbitals with a frozen core, in def2-TZVPP, plus MP2's change on going to def2-QZVPP. It isn't extrapolated to a complete basis. Transition metals' outer s and p shells, and the d shells of Ga to Br and In to I, are correlated in these valence bases with no counterpoise correction, which overbinds their saddles and complexes (by up to 26 kJ/mol, or 39%, in a few tests in MP2).", "thermal_terms": "Ideal gases at 1 bar, of rigid rotors with unscaled harmonic vibrations, each in one conformer. The entropy of modes under about 100 cm⁻¹ is damped by Grimme's formula. All the methods share these terms.", "rates": "Transition-state theory from the free reactants over each saddle, with Eckart's tunnelling. That is in series with their meeting, as hard spheres 5 Å across, and with the products' parting, by detailed balance with such a meeting (or for a single product, with its falling apart at kT/h). They're forward rates, in the limit of high pressure, with any complex in a steady state. An error of 10 kJ/mol changes one eightfold at 300 °C. The shared entropies' error can be tenfold too, and isn't in the spread."}, "known_errors": ["Against measurements on small molecules, ωB97M-V missed three of our five marks. Its reaction enthalpies are off by 7 kJ/mol on average (8%) in 27 cases with no transition metal, which passed, and by 20 (24%) in 14 with one, which missed. Its 16 rates of abstraction are off threefold on average, which passed. Its 12 other rates are off twentyfold, and their changes between like cases by 106%, which missed. The worst are its only two of transition metals: Ti(NMe2)4 with NH3 is ten million times too slow, for no known reason, and Fe(CO)4 with H2, which changes spin, 20,000 times too fast. Its 20 activation energies are off by 7 kJ/mol (42%), which missed. In that order CCSD(T), which lacks that Ti case, is off by 6%, 16%, elevenfold, eightfold and 21%. Four more cases have no calculated rate. Nearly all the rates are of silanes and germanes, and none is of Mo, W, Ru, Rh or Ir, nor of an exchange between centres, a silylation, an addition to an oxo or a transfer of O.", "In 47 random cases with a rate, most of them small, a separate search from other random starts gave one over ten times higher in 1 (2%), by 300,000 times, and over ten times lower in 2.", "DFT refines only the potential's lowest saddle for a stage, unless that fails. "], "molecules": {"SiCl(CH3)3": {"spin": "singlet", "reacting_bonds": ["C–H 1.10 Å, order 0.93"], "charges_e": ["C -0.24"], "dipole_D": 2.32, "symmetry_number": 3}, "Cl": {"spin": "doublet", "dipole_D": 0.0, "symmetry_number": 1}, "SiCl(CH2)(CH3)2": {"spin": "doublet", "dipole_D": 2.28, "symmetry_number": 1}, "HCl": {"spin": "singlet", "reacting_bonds": ["Cl–H 1.28 Å, order 0.99"], "charges_e": ["Cl -0.13"], "dipole_D": 1.26, "symmetry_number": 1}}, "reaction_enthalpy_at_298_K_kJ_mol": {"ωB97M-V": -4.9, "PW6B95-D3(BJ)": -5.2, "PBE0-D3(BJ)": -9.5, "r²SCAN-D4": -20.4, "CCSD(T)": -3.1, "range": "17.3 kJ/mol, 201% of their mean size", "signs": "agree"}, "of_which_zero_point_kJ_mol": -17.9, "reaction_entropy_at_298_K_J_mol_K": 39.5, "ωB97M-V_reaction_free_energy_at_1_bar_kJ_mol": {"100 °C": -19.6, "200 °C": -23.5, "300 °C": -27.4, "400 °C": -31.3}, "paths": [{"whole_spin": "doublet", "tries": 184, "path": "The lowest found. A lower one may exist.", "stages": [{"saddle_between": "the reactants' complex and the products' complex, by descents on the potential, whose saddle is like this one", "imaginary_mode_cm-1": "1087i", "enthalpy_over_the_free_reactants_at_298_K_kJ_mol": {"ωB97M-V": -8.4, "PW6B95-D3(BJ)": -18.9, "PBE0-D3(BJ)": -28.9, "r²SCAN-D4": -41.4, "CCSD(T)": -2.8, "range": "38.6 kJ/mol, 192% of their mean size", "signs": "agree"}, "of_which_zero_point_kJ_mol": -18.2, "entropy_at_298_K_J_mol_K": -109.8, "parting": ["C–H 1.40 Å, order 0.41"], "forming": ["Cl–H 1.47 Å, order 0.61"], "charge_on_the_first_reactants_atoms_e": 0.18, "spin_on_them": 0.65, "structure_Å": "C 0.00 0.00 0.00; H -1.08 0.21 -0.06; H 0.50 0.90 0.39; H 0.16 -0.83 0.71; Si 0.68 -0.45 -1.66; C -0.24 -1.93 -2.36; H 0.13 -2.86 -1.38; H 0.14 -2.41 -3.27; H -1.33 -1.96 -2.29; C 2.50 -0.77 -1.66; H 2.86 -1.00 -2.68; H 2.74 -1.62 -1.00; H 3.05 0.12 -1.30; Cl 0.28 1.09 -2.98; Cl 0.51 -3.83 -0.36"}]}], "rates": {"°C": [100, 200, 300, 400], "log10_rate_constant_cm3_per_molecule_and_s": {"ωB97M-V": [-11.0, -11.2, -11.2, -11.2], "PW6B95-D3(BJ)": [-9.8, -10.1, -10.3, -10.4], "PBE0-D3(BJ)": [-9.4, -9.5, -9.6, -9.8], "r²SCAN-D4": [-9.4, -9.3, -9.3, -9.3], "CCSD(T)": [-11.8, -11.8, -11.7, -11.7], "range": [2.4, 2.5, 2.4, 2.4]}, "ωB97M-V_log10_chance_per_collision": [-1.7, -1.8, -1.9, -2.0], "ωB97M-V_limited_at_300_°C_by": "a saddle", "ωB97M-V_tunnelling_factor_at_the_highest_saddle": [1.0, 1.0, 1.0, 1.0]}, "run_times": ["search over shapes, conformers and spins, with the learned potential OrbMol-v2, 3 runs (2 to 14 atoms): 10 to 29 s each on 4 vCPUs (AMD EPYC).", "ωB97X-D3(BJ) relaxations and vibrations, and single points in four functionals, in PySCF, 2 runs (13 to 14 atoms): 277 to 279 s each on 8 vCPUs (AMD EPYC, Intel Xeon).", "ωB97X-D3(BJ) relaxations and vibrations, and single points in four functionals, in PySCF, 2 runs (1 to 2 atoms): 4 to 8 s each on 4 vCPUs (AMD EPYC).", "search for a reaction's path, with the learned potential OrbMol-v2, 2 runs (15 atoms): 302 to 328 s each on 16 vCPUs (AMD EPYC).", "ωB97X-D3(BJ) saddle search and vibrations, and single points in four functionals, in PySCF (15 atoms): 702 s on 8 vCPUs (AMD EPYC).", "CCSD(T) in a triple-zeta basis, and MP2 in that and a quadruple-zeta one, in PySCF (15 atoms): 3,482 s on 32 vCPUs (AMD EPYC).", "CCSD(T) in a triple-zeta basis, and MP2 in that and a quadruple-zeta one, in PySCF, 2 runs (13 to 14 atoms): 504 to 2,726 s each on 16 vCPUs (AMD EPYC).", "CCSD(T) in a triple-zeta basis, and MP2 in that and a quadruple-zeta one, in PySCF, 2 runs (1 to 2 atoms): 4 s each on 4 vCPUs (AMD EPYC)."]}